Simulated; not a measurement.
{"series": "Ions by the loss of OH from HfF(OH)ₙ, in the gas", "what_changes": "the number of OH ligands, n", "about": "These values are gathered from the members' own records, and the series may have further members that aren't given here. A pair of members is compared in the methods that have both. The methods disagree on it if two put it in opposite orders, each by more than any stated margin, and it's otherwise too close to tell if one is within that margin. Signs are counted likewise. A percentage is null where the mean size is within the margin. Agreement between methods doesn't show that they're right.", "quantities": [{"quantity": "the threshold at 0 K of dissociative attachment, with the electron on what is lost, in eV", "methods_and_checks": ["A threshold is the least energy that an electron has to bring for the parts at rest, with no barrier or resonance calculated, and a negative one means that the step gives out energy. Single points in PySCF, in a triple-zeta basis with diffuse functions (quadruple zeta for CCSD(T)), on ωB97X-D3(BJ) structures, with a shared spin–orbit shift and, unless the value is vertical, zero-point energy. A member may never have been made. Each ion has the lowest form that any start reached. Other isomers weren't searched for, and may lie lower. Thresholds of attachment aren't checked against measurements."], "members": [{"member": "e⁻ + HfF(OH)2 → HfF(OH) + OH⁻", "ωB97M-V": 3.65, "PBE0-D3(BJ)": 3.9, "r²SCAN-D4": 4.05, "B2GP-PLYP-D3(BJ)": 3.75, "CCSD(T)": 3.58}, {"member": "e⁻ + HfF(OH)3 → HfF(OH)2 + OH⁻", "ωB97M-V": 4.01, "PBE0-D3(BJ)": 3.94, "r²SCAN-D4": 3.94, "B2GP-PLYP-D3(BJ)": 3.97, "CCSD(T)": 3.94}], "agreement": {"margin": 0.05, "all methods": {"on_each_member's_sign": {"agree": 2, "disagree": 0}, "on_each_pair's_order": {"agree": 0, "disagree": 1}}, "PBE0-D3(BJ) against ωB97M-V": {"on_each_member's_sign": {"agree": 2, "disagree": 0}, "on_each_pair's_order": {"agree": 0, "disagree": 0, "too_close_to_tell": 1}, "mean_difference": 0.09, "mean_absolute_difference_as_percent_of_the_mean_size": 4.2, "mean_absolute_difference_in_changes_between_members_as_percent_of_their_mean_size": 88.9}, "r²SCAN-D4 against ωB97M-V": {"on_each_member's_sign": {"agree": 2, "disagree": 0}, "on_each_pair's_order": {"agree": 0, "disagree": 1}, "mean_difference": 0.165, "mean_absolute_difference_as_percent_of_the_mean_size": 6.1, "mean_absolute_difference_in_changes_between_members_as_percent_of_their_mean_size": 130.6}, "B2GP-PLYP-D3(BJ) against ωB97M-V": {"on_each_member's_sign": {"agree": 2, "disagree": 0}, "on_each_pair's_order": {"agree": 1, "disagree": 0}, "mean_difference": 0.03, "mean_absolute_difference_as_percent_of_the_mean_size": 1.8, "mean_absolute_difference_in_changes_between_members_as_percent_of_their_mean_size": 38.9}, "CCSD(T) against ωB97M-V": {"on_each_member's_sign": {"agree": 2, "disagree": 0}, "on_each_pair's_order": {"agree": 1, "disagree": 0}, "mean_difference": -0.07, "mean_absolute_difference_as_percent_of_the_mean_size": 1.8, "mean_absolute_difference_in_changes_between_members_as_percent_of_their_mean_size": 0.0}}}]}